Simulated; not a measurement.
{"material": "amorphous Si₄₁Sc₂₂Ta₂₁La₁₆ oxynitride with 9% N", "family": "silicate, aluminate and oxynitride glasses", "design": {"Al": 0, "Mg": 0, "Sr": 0, "La": 16, "Y": 0, "Sc": 22, "Ta": 21, "Ti": 0, "nitrogen": 9}, "nominal_atomic_percent": {"Si": 14.47, "Sc": 7.77, "Ta": 7.41, "La": 5.65, "O": 58.87, "N": 5.82}, "method": "One small cell of this glass, which a learned potential quenched from the melt. r²SCAN in the DFT code relaxed the atoms without spin, in a cell whose volume the potential had set, and HSE06 was run on the result. A gap lies between a cell's highest filled and lowest empty levels at Γ, so tail and defect states count. The formation energy is from the elements' crystals and O₂ and N₂ molecules, with no correction. The quench is many orders of magnitude faster than any real melt's, and the glass has no hydrogen or pores, so a deposited film may be denser or lighter. This composition may crystallise, unmix or lose nitrogen when it is really melted.", "check_against_measurements": "None of these values has been checked against measurements.", "atoms_in_the_cell": {"La": 4, "N": 5, "O": 48, "Sc": 7, "Si": 12, "Ta": 6}, "shows_crystalline_order": false, "formation_energy_ev_per_atom": -3.018, "r2scan_gap_ev": 3.222, "hse06_gap_ev": 4.227, "relaxation": {"converged": true, "steps": 10, "energy_change_ev": -0.278, "largest_force_left_ev_per_angstrom": 0.05}, "structure_from_the_learned_potential": {"cubic_cell_side_angstrom": 10.418, "positions_angstrom": {"La": [[7.556, 3.864, 9.52], [9.985, 5.573, 3.806], [5.908, 1.518, 4.895], [6.743, 9.199, 1.986]], "N": [[5.938, 9.716, 8.552], [7.721, 5.243, 1.177], [8.543, 3.831, 5.572], [10.158, 0.942, 6.864], [5.511, 3.736, 5.946]], "O": [[6.779, 8.235, 6.609], [3.055, 7.634, 6.583], [3.462, 1.716, 4.871], [8.917, 1.512, 3.866], [0.613, 8.812, 7.496], [3.102, 3.182, 0.075], [10.257, 1.857, 1.4], [5.131, 6.334, 5.857], [0.19, 4.114, 10.137], [0.904, 7.37, 3.636], [10.183, 6.539, 0.737], [1.395, 4.256, 2.247], [3.748, 5.057, 7.78], [4.849, 6.541, 1.851], [4.364, 3.709, 2.66], [9.217, 8.936, 5.696], [0.781, 1.551, 9.349], [0.718, 3.262, 7.221], [0.295, 9.222, 10.344], [1.919, 9.904, 5.203], [6.072, 3.061, 0.993], [8.598, 9.6, 8.206], [5.324, 7.102, 8.467], [3.418, 6.524, 10.013], [1.141, 6.26, 8.802], [0.458, 6.137, 5.892], [4.386, 0.795, 10.324], [2.451, 1.173, 7.243], [8.739, 7.619, 2.363], [5.332, 0.869, 2.54], [7.651, 7.766, 0.037], [2.917, 4.66, 5.42], [2.575, 1.868, 2.148], [7.205, 0.952, 6.685], [3.473, 9.116, 8.69], [0.681, 3.137, 4.486], [5.534, 4.963, 9.925], [2.415, 8.042, 1.265], [7.846, 1.356, 9.271], [7.171, 5.444, 7.543], [4.421, 10.108, 6.112], [8.455, 0.224, 1.508], [6.98, 9.235, 4.238], [4.798, 8.708, 0.474], [8.96, 5.899, 9.081], [6.657, 4.815, 3.627], [0.21, 10.098, 2.898], [8.005, 6.703, 4.97]], "Sc": [[1.567, 5.093, 7.039], [2.635, 3.289, 3.805], [1.641, 8.274, 9.199], [9.616, 0.452, 10.139], [0.516, 8.389, 1.962], [1.314, 8.024, 5.511], [7.439, 7.316, 8.473]], "Si": [[4.653, 9.799, 9.612], [9.78, 9.718, 7.027], [4.51, 5.8, 9.046], [1.005, 1.739, 7.752], [7.252, 0.29, 8.153], [3.835, 7.418, 0.914], [8.489, 6.737, 1.008], [2.969, 0.496, 5.827], [4.34, 4.925, 6.164], [10.4, 5.672, 9.755], [7.742, 8.283, 5.28], [9.603, 0.831, 2.532]], "Ta": [[5.934, 4.848, 1.922], [9.717, 2.389, 5.432], [1.411, 3.029, 0.872], [4.732, 8.357, 7.013], [4.411, 2.063, 1.377], [7.004, 4.998, 5.682]]}}, "structure_relaxed_by_dft": {"cubic_cell_side_angstrom": 10.418, "positions_angstrom": {"La": [[7.547, 3.877, 9.447], [9.997, 5.597, 3.809], [5.885, 1.573, 4.941], [6.743, 9.246, 1.971]], "N": [[5.997, 9.666, 8.658], [7.686, 5.295, 1.14], [8.462, 3.749, 5.613], [10.147, 0.957, 6.847], [5.49, 3.844, 5.911]], "O": [[6.742, 8.276, 6.61], [2.984, 7.661, 6.629], [3.459, 1.73, 4.94], [9.034, 1.464, 3.903], [0.591, 8.83, 7.461], [3.16, 3.148, 0.115], [10.323, 1.837, 1.423], [5.068, 6.459, 5.852], [0.253, 4.146, 10.118], [0.915, 7.363, 3.623], [10.173, 6.554, 0.707], [1.471, 4.269, 2.205], [3.711, 5.086, 7.723], [4.805, 6.432, 1.851], [4.4, 3.608, 2.759], [9.166, 8.974, 5.685], [0.789, 1.605, 9.359], [0.716, 3.241, 7.16], [0.322, 9.25, 10.314], [1.918, 9.915, 5.203], [6.097, 3.051, 1.042], [8.601, 9.583, 8.204], [5.308, 7.082, 8.47], [3.426, 6.428, 10.002], [1.113, 6.295, 8.771], [0.44, 6.162, 5.902], [4.421, 0.712, 10.409], [2.436, 1.139, 7.284], [8.758, 7.627, 2.369], [5.347, 0.847, 2.597], [7.693, 7.802, 0.033], [2.888, 4.729, 5.374], [2.58, 1.858, 2.17], [7.126, 0.945, 6.746], [3.488, 9.103, 8.716], [0.639, 3.28, 4.478], [5.505, 4.831, 9.796], [2.396, 7.97, 1.213], [7.886, 1.344, 9.287], [7.157, 5.553, 7.497], [4.396, 10.053, 6.141], [8.51, 0.224, 1.524], [6.95, 9.227, 4.206], [4.801, 8.611, 0.505], [8.945, 5.857, 9.043], [6.671, 4.862, 3.633], [0.285, 10.066, 2.87], [7.985, 6.732, 4.972]], "Sc": [[1.548, 5.108, 7.004], [2.651, 3.277, 3.78], [1.607, 8.301, 9.146], [9.645, 0.491, 10.158], [0.53, 8.377, 1.935], [1.295, 8.055, 5.477], [7.422, 7.384, 8.477]], "Si": [[4.677, 9.726, 9.666], [9.751, 9.737, 7.011], [4.503, 5.75, 9.005], [0.992, 1.729, 7.754], [7.26, 0.272, 8.197], [3.815, 7.325, 0.901], [8.498, 6.766, 1.01], [2.963, 0.482, 5.865], [4.304, 5.016, 6.116], [10.386, 5.685, 9.731], [7.695, 8.304, 5.277], [9.672, 0.797, 2.54]], "Ta": [[5.974, 4.814, 1.939], [9.758, 2.414, 5.443], [1.462, 3.029, 0.844], [4.69, 8.307, 7.017], [4.418, 2.027, 1.438], [7.017, 5.031, 5.69]]}}, "run_times": ["a learned potential's quench at 7 K/ps in LAMMPS, 4 melts to a run, 4 runs (399 to 402 atoms): 2,473 to 3,801 s each on 4 vCPUs (AMD EPYC, Intel Xeon).", "a learned potential's quench of 6 small cells in LAMMPS (82 atoms): 240 s on 4 vCPUs (AMD EPYC).", "r²SCAN relaxation, 6 runs (77 to 82 atoms): 58 to 120 s each on 16 vCPUs (Intel Xeon).", "r²SCAN single point, 6 runs (77 to 82 atoms): 11 to 29 s each on 16 vCPUs (AMD EPYC, Intel Xeon).", "HSE06 single point, 6 runs (77 to 82 atoms): 24 to 35 s each on 16 vCPUs (Intel Xeon)."]}